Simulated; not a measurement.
{"series": "Clusters of 4 atoms on β-Si₃N₄(10-10) with 4.5 NH₂ and 4.5 NH per nm²", "what_changes": "the metal", "about": "These values are gathered from the members' own records, and the series may have further members that aren't given here. A pair of members is compared in the methods that have both. The methods disagree on it if two put it in opposite orders, each by more than any stated margin, and it's otherwise too close to tell if one is within that margin. Signs are counted likewise. A percentage is null where the mean size is within the margin. Agreement between methods doesn't show that they're right.", "quantities": [{"quantity": "heaped less flat, for the whole cluster (positive if flat is lower), in eV", "methods_and_checks": ["Slab DFT in our DFT code, on the lowest flat and heaped clusters that a search with learned potentials and DFT found. Each semilocal method relaxed those, and any hybrid's or VASP's values are single points. A positive binding is a gain. One that breaks or much stretches a bond of the slab counts as reacted, and is used only where no other was found, or where most clusters react. A cluster is heaped if an atom sits on top of others, or stands over 1.2 Å above one and clearly further from the slab, so an upright one counts. Any other is called flat, and can be tilted, puckered or even three-dimensional. Either may be a saddle. This method missed our own marks against measurements. In r²SCAN+rVV10, dimers' binding on metals had a median error of 47% (0.09 eV; always guessing the measured median gives 34%), too strong in 6 of 14, with the right sign in 10 of 11 changes over 0.1 eV. Lone atoms' binding, nearly all on metals, had a median error of 26% (0.53 eV; always guessing the measured median gives 15%), too strong in 21 of 26, with the right sign in 48 of 62 changes over 0.1 eV. Whether the flat cluster of six is the lower gave the observed wetting in 50 of 59 pairs, and wrongly said 'wets' in 9 and 'does not wet' in 0, while guessing that metals alone are wetted gets 50. No nitride, silica or passivated face was among these. The search can miss a form's lowest cluster, and the slab, its mesh or a sheet's cell can be too small. A search of twice the effort from another seed, on 25 random pairs whose surface mostly stays intact, ended over 0.1 eV lower for 8 of 129 structures and as much higher for 1 (by at most 1.2 eV, or 11% of that one's binding against free atoms). It found 6 forms that the first hadn't, and missed 3. With a denser mesh (and a metal one layer thicker) or a wider sheet, the binding per atom of 12 clusters of four against free atoms moved by at most 0.09 eV (2%). Heaped less flat moved by at most 0.11 eV (10% of its mean size), but for one case whose new search missed the lowest heap, by 2.0 eV."], "members": [{"member": "Ag", "note": "Its own record lists doubts.", "r²SCAN+rVV10": 0.32, "PBEsol": 0.3, "rev-vdW-DF2": 0.42, "HSE06+D3(BJ)": 0.38}, {"member": "Al", "note": "Its own record lists doubts.", "r²SCAN+rVV10": 0.5, "PBEsol": 0.37, "rev-vdW-DF2": 0.56, "HSE06+D3(BJ)": 0.53}, {"member": "Au", "note": "Its own record lists doubts.", "r²SCAN+rVV10": 0.35, "PBEsol": 0.23, "rev-vdW-DF2": 0.41, "HSE06+D3(BJ)": 0.43}, {"member": "Bi", "r²SCAN+rVV10": -1.21, "PBEsol": -1.24, "rev-vdW-DF2": -1.11, "HSE06+D3(BJ)": -1.13}, {"member": "Co", "note": "Its flat form's atoms differ in height by 1.1 Å, so that form isn't a level layer. Its heaped form reaches 0.9 Å deeper than the flat one, into the surface or a hollow of it, and so isn't a mound on top. Its own record lists doubts.", "r²SCAN+rVV10": -0.16, "PBEsol": -0.04, "rev-vdW-DF2": 0.02, "HSE06+D3(BJ)": -0.12}, {"member": "Cu", "note": "Its heaped form reaches 1.0 Å deeper than the flat one, into the surface or a hollow of it, and so isn't a mound on top. Its own record lists doubts.", "r²SCAN+rVV10": 0.08, "PBEsol": 0.02, "rev-vdW-DF2": 0.14, "HSE06+D3(BJ)": 0.07}, {"member": "Fe", "note": "Its flat form's atoms differ in height by 0.9 Å, so that form isn't a level layer. Its heaped form reaches 1.0 Å deeper than the flat one, into the surface or a hollow of it, and so isn't a mound on top. A reacted structure lies 1.1 eV lower in r²SCAN+rVV10. Its own record lists doubts.", "r²SCAN+rVV10": -0.63, "PBEsol": -0.93, "rev-vdW-DF2": -0.82, "HSE06+D3(BJ)": -0.35}, {"member": "In", "note": "Its own record lists doubts.", "r²SCAN+rVV10": 0.62, "PBEsol": 0.52, "rev-vdW-DF2": 0.47, "HSE06+D3(BJ)": 0.67}, {"member": "Mg", "note": "Its flat form's atoms differ in height by 0.9 Å, so that form isn't a level layer. Its own record lists doubts.", "r²SCAN+rVV10": -0.18, "HSE06+D3(BJ)": -0.34}, {"member": "Mn", "note": "Its flat form's atoms differ in height by 0.9 Å, so that form isn't a level layer. Its own record lists doubts.", "r²SCAN+rVV10": -0.33, "PBEsol": -0.29, "rev-vdW-DF2": -0.36, "HSE06+D3(BJ)": -0.27}, {"member": "Mo", "note": "A reacted structure lies 0.8 eV lower in r²SCAN+rVV10. Its own record lists doubts.", "r²SCAN+rVV10": -0.19, "PBEsol": -0.53, "rev-vdW-DF2": -0.53, "HSE06+D3(BJ)": -0.03}, {"member": "Nb", "note": "Its flat form's atoms differ in height by 1.2 Å, so that form isn't a level layer. A reacted structure lies 1.8 eV lower in r²SCAN+rVV10. Its own record lists doubts.", "r²SCAN+rVV10": -0.4, "PBEsol": -0.41, "rev-vdW-DF2": -0.44, "HSE06+D3(BJ)": -0.45}, {"member": "Pd", "note": "Its flat form's atoms differ in height by 1.0 Å, so that form isn't a level layer. Its own record lists doubts.", "r²SCAN+rVV10": -0.21, "PBEsol": -0.13, "rev-vdW-DF2": -0.07, "HSE06+D3(BJ)": -0.25}, {"member": "Pt", "note": "Its flat form's atoms differ in height by 0.8 Å, so that form isn't a level layer. A reacted structure lies 0.7 eV lower in r²SCAN+rVV10. Its own record lists doubts.", "r²SCAN+rVV10": 0.18, "PBEsol": -0.15, "rev-vdW-DF2": -0.01, "HSE06+D3(BJ)": 0.15}, {"member": "Re", "note": "A reacted structure lies 0.9 eV lower in r²SCAN+rVV10. Its own record lists doubts.", "r²SCAN+rVV10": -0.68, "PBEsol": -0.85, "rev-vdW-DF2": -0.66, "HSE06+D3(BJ)": -0.78}, {"member": "Sb", "r²SCAN+rVV10": -1.16, "PBEsol": -1.17, "rev-vdW-DF2": -1.07, "HSE06+D3(BJ)": -1.05}, {"member": "Sn", "note": "Its flat form's atoms differ in height by 1.6 Å, so that form isn't a level layer. Its own record lists doubts.", "r²SCAN+rVV10": -0.12, "PBEsol": -0.15, "rev-vdW-DF2": -0.16, "HSE06+D3(BJ)": -0.03}, {"member": "Ta", "note": "Its flat form's atoms differ in height by 1.2 Å, so that form isn't a level layer. A reacted structure lies 1.9 eV lower in r²SCAN+rVV10. Its own record lists doubts.", "r²SCAN+rVV10": -1.23, "rev-vdW-DF2": -1.35, "HSE06+D3(BJ)": -1.3}, {"member": "Ti", "note": "Its flat form's atoms differ in height by 1.6 Å, so that form isn't a level layer. A reacted structure lies 4.1 eV lower in r²SCAN+rVV10. Its own record lists doubts.", "r²SCAN+rVV10": -0.43, "PBEsol": 0.06, "rev-vdW-DF2": -0.09, "HSE06+D3(BJ)": -0.2}, {"member": "W", "note": "Its flat form's atoms differ in height by 1.1 Å, so that form isn't a level layer. A reacted structure lies 0.9 eV lower in r²SCAN+rVV10. Its own record lists doubts.", "r²SCAN+rVV10": -0.32, "PBEsol": -0.27, "rev-vdW-DF2": -0.17, "HSE06+D3(BJ)": -0.33}, {"member": "Zn", "note": "Its own record lists doubts.", "r²SCAN+rVV10": -0.66, "PBEsol": -0.75, "rev-vdW-DF2": -0.42, "HSE06+D3(BJ)": -0.37}], "agreement": {"margin": 0.05, "all methods": {"on_each_member's_sign": {"agree": 15, "disagree": 2, "too_close_to_tell": 4}, "on_each_pair's_order": {"agree": 164, "disagree": 24, "too_close_to_tell": 22}}, "HSE06+D3(BJ) against r²SCAN+rVV10": {"on_each_member's_sign": {"agree": 19, "disagree": 0, "too_close_to_tell": 2}, "on_each_pair's_order": {"agree": 181, "disagree": 6, "too_close_to_tell": 23}, "mean_difference": 0.0519, "mean_absolute_difference_as_percent_of_the_mean_size": 20.4, "mean_absolute_difference_in_changes_between_members_as_percent_of_their_mean_size": 21.9}, "rev-vdW-DF2 against r²SCAN+rVV10": {"on_each_member's_sign": {"agree": 18, "disagree": 0, "too_close_to_tell": 2}, "on_each_pair's_order": {"agree": 162, "disagree": 11, "too_close_to_tell": 17}, "mean_difference": 0.022, "mean_absolute_difference_as_percent_of_the_mean_size": 27.0, "mean_absolute_difference_in_changes_between_members_as_percent_of_their_mean_size": 29.7}, "PBEsol against r²SCAN+rVV10": {"on_each_member's_sign": {"agree": 15, "disagree": 2, "too_close_to_tell": 2}, "on_each_pair's_order": {"agree": 144, "disagree": 12, "too_close_to_tell": 15}, "mean_difference": -0.0505, "mean_absolute_difference_as_percent_of_the_mean_size": 29.5, "mean_absolute_difference_in_changes_between_members_as_percent_of_their_mean_size": 33.4}}}, {"quantity": "binding per atom, against lone adatoms, in eV", "methods_and_checks": ["Slab DFT in our DFT code, on the lowest flat and heaped clusters that a search with learned potentials and DFT found. Each semilocal method relaxed those, and any hybrid's or VASP's values are single points. A positive binding is a gain. One that breaks or much stretches a bond of the slab counts as reacted, and is used only where no other was found, or where most clusters react. A cluster is heaped if an atom sits on top of others, or stands over 1.2 Å above one and clearly further from the slab, so an upright one counts. Any other is called flat, and can be tilted, puckered or even three-dimensional. Either may be a saddle. This method missed our own marks against measurements. In r²SCAN+rVV10, dimers' binding on metals had a median error of 47% (0.09 eV; always guessing the measured median gives 34%), too strong in 6 of 14, with the right sign in 10 of 11 changes over 0.1 eV. Lone atoms' binding, nearly all on metals, had a median error of 26% (0.53 eV; always guessing the measured median gives 15%), too strong in 21 of 26, with the right sign in 48 of 62 changes over 0.1 eV. Whether the flat cluster of six is the lower gave the observed wetting in 50 of 59 pairs, and wrongly said 'wets' in 9 and 'does not wet' in 0, while guessing that metals alone are wetted gets 50. No nitride, silica or passivated face was among these. The search can miss a form's lowest cluster, and the slab, its mesh or a sheet's cell can be too small. A search of twice the effort from another seed, on 25 random pairs whose surface mostly stays intact, ended over 0.1 eV lower for 8 of 129 structures and as much higher for 1 (by at most 1.2 eV, or 11% of that one's binding against free atoms). It found 6 forms that the first hadn't, and missed 3. With a denser mesh (and a metal one layer thicker) or a wider sheet, the binding per atom of 12 clusters of four against free atoms moved by at most 0.09 eV (2%). Heaped less flat moved by at most 0.11 eV (10% of its mean size), but for one case whose new search missed the lowest heap, by 2.0 eV."], "members": [{"member": "Ag", "note": "Its own record lists doubts.", "r²SCAN+rVV10": 1.25, "PBEsol": 1.37, "rev-vdW-DF2": 1.25, "HSE06+D3(BJ)": 1.23}, {"member": "Al", "note": "Its own record lists doubts.", "r²SCAN+rVV10": 1.14, "PBEsol": 1.2, "rev-vdW-DF2": 1.03, "HSE06+D3(BJ)": 1.11}, {"member": "Au", "note": "Its own record lists doubts.", "r²SCAN+rVV10": 1.35, "PBEsol": 1.45, "rev-vdW-DF2": 1.33, "HSE06+D3(BJ)": 1.36}, {"member": "Bi", "r²SCAN+rVV10": 1.84, "PBEsol": 2.33, "rev-vdW-DF2": 2.08, "HSE06+D3(BJ)": 1.87}, {"member": "Co", "note": "Its flat form's atoms differ in height by 1.1 Å, so that form isn't a level layer. Its heaped form reaches 0.9 Å deeper than the flat one, into the surface or a hollow of it, and so isn't a mound on top. Its own record lists doubts.", "r²SCAN+rVV10": 1.27, "PBEsol": 2.07, "rev-vdW-DF2": 1.75, "HSE06+D3(BJ)": 0.86}, {"member": "Cu", "note": "Its heaped form reaches 1.0 Å deeper than the flat one, into the surface or a hollow of it, and so isn't a mound on top. Its own record lists doubts.", "r²SCAN+rVV10": 1.2, "PBEsol": 1.31, "rev-vdW-DF2": 1.21, "HSE06+D3(BJ)": 1.14}, {"member": "Fe", "note": "Its flat form's atoms differ in height by 0.9 Å, so that form isn't a level layer. Its heaped form reaches 1.0 Å deeper than the flat one, into the surface or a hollow of it, and so isn't a mound on top. A reacted structure lies 1.1 eV lower in r²SCAN+rVV10. Its own record lists doubts.", "r²SCAN+rVV10": 1.28, "PBEsol": 2.05, "rev-vdW-DF2": 1.72, "HSE06+D3(BJ)": 0.75}, {"member": "In", "note": "Its own record lists doubts.", "r²SCAN+rVV10": 0.91, "PBEsol": 1.03, "rev-vdW-DF2": 0.85, "HSE06+D3(BJ)": 0.76}, {"member": "Ir", "note": "Its own record lists doubts.", "r²SCAN+rVV10": 1.96, "PBEsol": 1.9, "rev-vdW-DF2": 2.06, "HSE06+D3(BJ)": 1.68}, {"member": "Mg", "note": "Its flat form's atoms differ in height by 0.9 Å, so that form isn't a level layer. Its own record lists doubts.", "r²SCAN+rVV10": 0.53, "PBEsol": 0.54, "rev-vdW-DF2": 0.37, "HSE06+D3(BJ)": 0.35}, {"member": "Mn", "note": "Its flat form's atoms differ in height by 0.9 Å, so that form isn't a level layer. Its own record lists doubts.", "r²SCAN+rVV10": 0.93, "PBEsol": 1.18, "rev-vdW-DF2": 0.94, "HSE06+D3(BJ)": 0.64}, {"member": "Mo", "note": "A reacted structure lies 0.8 eV lower in r²SCAN+rVV10. Its own record lists doubts.", "r²SCAN+rVV10": 2.1, "PBEsol": 3.32, "rev-vdW-DF2": 3.06, "HSE06+D3(BJ)": 1.87}, {"member": "Nb", "note": "Its flat form's atoms differ in height by 1.2 Å, so that form isn't a level layer. A reacted structure lies 1.8 eV lower in r²SCAN+rVV10. Its own record lists doubts.", "r²SCAN+rVV10": 2.07, "PBEsol": 2.86, "rev-vdW-DF2": 2.69, "HSE06+D3(BJ)": 1.98}, {"member": "Ni", "note": "Its own record lists doubts.", "r²SCAN+rVV10": 1.24, "PBEsol": 0.78, "rev-vdW-DF2": 0.98, "HSE06+D3(BJ)": 1.07}, {"member": "Pd", "note": "Its flat form's atoms differ in height by 1.0 Å, so that form isn't a level layer. Its own record lists doubts.", "r²SCAN+rVV10": 0.81, "PBEsol": 0.59, "rev-vdW-DF2": 0.71, "HSE06+D3(BJ)": 0.57}, {"member": "Pt", "note": "Its flat form's atoms differ in height by 0.8 Å, so that form isn't a level layer. A reacted structure lies 0.7 eV lower in r²SCAN+rVV10. Its own record lists doubts.", "r²SCAN+rVV10": 1.4, "PBEsol": 1.09, "rev-vdW-DF2": 1.28, "HSE06+D3(BJ)": 1.08}, {"member": "Re", "note": "A reacted structure lies 0.9 eV lower in r²SCAN+rVV10. Its own record lists doubts.", "r²SCAN+rVV10": 3.4, "PBEsol": 4.29, "rev-vdW-DF2": 3.9, "HSE06+D3(BJ)": 2.99}, {"member": "Rh", "note": "Its flat form's atoms differ in height by 0.9 Å, so that form isn't a level layer. Its own record lists doubts.", "r²SCAN+rVV10": 1.27, "PBEsol": 1.24, "rev-vdW-DF2": 1.39, "HSE06+D3(BJ)": 0.9}, {"member": "Ru", "note": "In rev-vdW-DF2 a structure is from another search. Its own record lists doubts.", "r²SCAN+rVV10": 2.1, "PBEsol": 1.69, "rev-vdW-DF2": 1.99, "HSE06+D3(BJ)": 1.69}, {"member": "Sb", "r²SCAN+rVV10": 2.03, "PBEsol": 2.13, "rev-vdW-DF2": 2.02, "HSE06+D3(BJ)": 1.97}, {"member": "Sn", "note": "Its flat form's atoms differ in height by 1.6 Å, so that form isn't a level layer. Its own record lists doubts.", "r²SCAN+rVV10": 1.2, "PBEsol": 1.43, "rev-vdW-DF2": 1.29, "HSE06+D3(BJ)": 1.16}, {"member": "Ta", "note": "Its flat form's atoms differ in height by 1.2 Å, so that form isn't a level layer. A reacted structure lies 1.9 eV lower in r²SCAN+rVV10. Its own record lists doubts.", "r²SCAN+rVV10": 2.98, "rev-vdW-DF2": 3.26, "HSE06+D3(BJ)": 2.85}, {"member": "Ti", "note": "Its flat form's atoms differ in height by 1.6 Å, so that form isn't a level layer. A reacted structure lies 4.1 eV lower in r²SCAN+rVV10. Its own record lists doubts.", "r²SCAN+rVV10": 1.34, "PBEsol": 1.89, "rev-vdW-DF2": 1.71, "HSE06+D3(BJ)": 1.1}, {"member": "W", "note": "Its flat form's atoms differ in height by 1.1 Å, so that form isn't a level layer. A reacted structure lies 0.9 eV lower in r²SCAN+rVV10. Its own record lists doubts.", "r²SCAN+rVV10": 3.31, "PBEsol": 4.2, "rev-vdW-DF2": 3.84, "HSE06+D3(BJ)": 3.08}, {"member": "Zn", "note": "Its own record lists doubts.", "r²SCAN+rVV10": 0.45, "PBEsol": 0.49, "rev-vdW-DF2": 0.18, "HSE06+D3(BJ)": 0.17}], "agreement": {"margin": 0.04, "all methods": {"on_each_member's_sign": {"agree": 25, "disagree": 0}, "on_each_pair's_order": {"agree": 227, "disagree": 52, "too_close_to_tell": 21}}, "rev-vdW-DF2 against r²SCAN+rVV10": {"on_each_member's_sign": {"agree": 25, "disagree": 0}, "on_each_pair's_order": {"agree": 258, "disagree": 12, "too_close_to_tell": 30}, "mean_difference": 0.141, "mean_absolute_difference_as_percent_of_the_mean_size": 15.2, "mean_absolute_difference_in_changes_between_members_as_percent_of_their_mean_size": 41.0}, "HSE06+D3(BJ) against r²SCAN+rVV10": {"on_each_member's_sign": {"agree": 25, "disagree": 0}, "on_each_pair's_order": {"agree": 250, "disagree": 20, "too_close_to_tell": 30}, "mean_difference": -0.205, "mean_absolute_difference_as_percent_of_the_mean_size": 13.2, "mean_absolute_difference_in_changes_between_members_as_percent_of_their_mean_size": 21.0}, "PBEsol against r²SCAN+rVV10": {"on_each_member's_sign": {"agree": 24, "disagree": 0}, "on_each_pair's_order": {"agree": 223, "disagree": 30, "too_close_to_tell": 23}, "mean_difference": 0.252, "mean_absolute_difference_as_percent_of_the_mean_size": 24.8, "mean_absolute_difference_in_changes_between_members_as_percent_of_their_mean_size": 65.5}}}, {"quantity": "energy per atom over the bulk metal, in eV", "methods_and_checks": ["Slab DFT in our DFT code, on the lowest flat and heaped clusters that a search with learned potentials and DFT found. Each semilocal method relaxed those, and any hybrid's or VASP's values are single points. A positive binding is a gain. One that breaks or much stretches a bond of the slab counts as reacted, and is used only where no other was found, or where most clusters react. A cluster is heaped if an atom sits on top of others, or stands over 1.2 Å above one and clearly further from the slab, so an upright one counts. Any other is called flat, and can be tilted, puckered or even three-dimensional. Either may be a saddle. This method missed our own marks against measurements. In r²SCAN+rVV10, dimers' binding on metals had a median error of 47% (0.09 eV; always guessing the measured median gives 34%), too strong in 6 of 14, with the right sign in 10 of 11 changes over 0.1 eV. Lone atoms' binding, nearly all on metals, had a median error of 26% (0.53 eV; always guessing the measured median gives 15%), too strong in 21 of 26, with the right sign in 48 of 62 changes over 0.1 eV. Whether the flat cluster of six is the lower gave the observed wetting in 50 of 59 pairs, and wrongly said 'wets' in 9 and 'does not wet' in 0, while guessing that metals alone are wetted gets 50. No nitride, silica or passivated face was among these. The search can miss a form's lowest cluster, and the slab, its mesh or a sheet's cell can be too small. A search of twice the effort from another seed, on 25 random pairs whose surface mostly stays intact, ended over 0.1 eV lower for 8 of 129 structures and as much higher for 1 (by at most 1.2 eV, or 11% of that one's binding against free atoms). It found 6 forms that the first hadn't, and missed 3. With a denser mesh (and a metal one layer thicker) or a wider sheet, the binding per atom of 12 clusters of four against free atoms moved by at most 0.09 eV (2%). Heaped less flat moved by at most 0.11 eV (10% of its mean size), but for one case whose new search missed the lowest heap, by 2.0 eV."], "members": [{"member": "Ag", "note": "Its own record lists doubts.", "r²SCAN+rVV10": 1.2, "PBEsol": 1.18, "rev-vdW-DF2": 0.98}, {"member": "Al", "note": "Its own record lists doubts.", "r²SCAN+rVV10": 1.31, "PBEsol": 1.33, "rev-vdW-DF2": 1.11}, {"member": "Au", "note": "Its own record lists doubts.", "r²SCAN+rVV10": 1.09, "PBEsol": 1.07, "rev-vdW-DF2": 0.87}, {"member": "Co", "note": "Its flat form's atoms differ in height by 1.1 Å, so that form isn't a level layer. Its heaped form reaches 0.9 Å deeper than the flat one, into the surface or a hollow of it, and so isn't a mound on top. Its own record lists doubts.", "r²SCAN+rVV10": 2.24, "PBEsol": 2.47, "rev-vdW-DF2": 2.25}, {"member": "Cu", "note": "Its heaped form reaches 1.0 Å deeper than the flat one, into the surface or a hollow of it, and so isn't a mound on top. Its own record lists doubts.", "r²SCAN+rVV10": 1.67, "PBEsol": 1.63, "rev-vdW-DF2": 1.36}, {"member": "Fe", "note": "Its flat form's atoms differ in height by 0.9 Å, so that form isn't a level layer. Its heaped form reaches 1.0 Å deeper than the flat one, into the surface or a hollow of it, and so isn't a mound on top. A reacted structure lies 1.1 eV lower in r²SCAN+rVV10. Its own record lists doubts.", "r²SCAN+rVV10": 2.34, "PBEsol": 2.43, "rev-vdW-DF2": 2.21}, {"member": "Ir", "note": "Its own record lists doubts.", "r²SCAN+rVV10": 3.13, "PBEsol": 3.03, "rev-vdW-DF2": 2.94}, {"member": "Mg", "note": "Its flat form's atoms differ in height by 0.9 Å, so that form isn't a level layer. Its own record lists doubts.", "r²SCAN+rVV10": 0.93, "PBEsol": 0.92, "rev-vdW-DF2": 0.73}, {"member": "Mo", "note": "A reacted structure lies 0.8 eV lower in r²SCAN+rVV10. Its own record lists doubts.", "r²SCAN+rVV10": 3.15, "PBEsol": 3.11, "rev-vdW-DF2": 2.96}, {"member": "Nb", "note": "Its flat form's atoms differ in height by 1.2 Å, so that form isn't a level layer. A reacted structure lies 1.8 eV lower in r²SCAN+rVV10. Its own record lists doubts.", "r²SCAN+rVV10": 2.95, "PBEsol": 2.96, "rev-vdW-DF2": 2.83}, {"member": "Ni", "note": "Its own record lists doubts.", "r²SCAN+rVV10": 2.0, "PBEsol": 2.09, "rev-vdW-DF2": 1.91}, {"member": "Pd", "note": "Its flat form's atoms differ in height by 1.0 Å, so that form isn't a level layer. Its own record lists doubts.", "r²SCAN+rVV10": 1.75, "PBEsol": 1.78, "rev-vdW-DF2": 1.64}, {"member": "Pt", "note": "Its flat form's atoms differ in height by 0.8 Å, so that form isn't a level layer. A reacted structure lies 0.7 eV lower in r²SCAN+rVV10. Its own record lists doubts.", "r²SCAN+rVV10": 1.96, "PBEsol": 1.96, "rev-vdW-DF2": 1.83}, {"member": "Re", "note": "A reacted structure lies 0.9 eV lower in r²SCAN+rVV10. Its own record lists doubts.", "r²SCAN+rVV10": 3.8, "PBEsol": 3.82, "rev-vdW-DF2": 3.6}, {"member": "Rh", "note": "Its flat form's atoms differ in height by 0.9 Å, so that form isn't a level layer. Its own record lists doubts.", "r²SCAN+rVV10": 2.5, "PBEsol": 2.47, "rev-vdW-DF2": 2.38}, {"member": "Ru", "note": "In rev-vdW-DF2 a structure is from another search. Its own record lists doubts.", "r²SCAN+rVV10": 3.1, "PBEsol": 3.21, "rev-vdW-DF2": 3.04}, {"member": "Ta", "note": "Its flat form's atoms differ in height by 1.2 Å, so that form isn't a level layer. A reacted structure lies 1.9 eV lower in r²SCAN+rVV10. Its own record lists doubts.", "r²SCAN+rVV10": 3.41, "rev-vdW-DF2": 3.17}, {"member": "Ti", "note": "Its flat form's atoms differ in height by 1.6 Å, so that form isn't a level layer. A reacted structure lies 4.1 eV lower in r²SCAN+rVV10. Its own record lists doubts.", "r²SCAN+rVV10": 2.06, "PBEsol": 2.11, "rev-vdW-DF2": 2.02}, {"member": "W", "note": "Its flat form's atoms differ in height by 1.1 Å, so that form isn't a level layer. A reacted structure lies 0.9 eV lower in r²SCAN+rVV10. Its own record lists doubts.", "r²SCAN+rVV10": 3.98, "PBEsol": 3.86, "rev-vdW-DF2": 3.68}, {"member": "Zn", "note": "Its own record lists doubts.", "r²SCAN+rVV10": 1.0, "PBEsol": 0.98, "rev-vdW-DF2": 0.73}], "agreement": {"margin": 0.04, "all methods": {"on_each_member's_sign": {"agree": 20, "disagree": 0}, "on_each_pair's_order": {"agree": 180, "disagree": 1, "too_close_to_tell": 9}}, "rev-vdW-DF2 against r²SCAN+rVV10": {"on_each_member's_sign": {"agree": 20, "disagree": 0}, "on_each_pair's_order": {"agree": 184, "disagree": 1, "too_close_to_tell": 5}, "mean_difference": -0.167, "mean_absolute_difference_as_percent_of_the_mean_size": 7.4, "mean_absolute_difference_in_changes_between_members_as_percent_of_their_mean_size": 8.9}, "PBEsol against r²SCAN+rVV10": {"on_each_member's_sign": {"agree": 19, "disagree": 0}, "on_each_pair's_order": {"agree": 162, "disagree": 1, "too_close_to_tell": 8}, "mean_difference": 0.0132, "mean_absolute_difference_as_percent_of_the_mean_size": 2.5, "mean_absolute_difference_in_changes_between_members_as_percent_of_their_mean_size": 7.9}}}]}